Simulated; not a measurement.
{"series": "Ordered monolayers: R = phenyl; R–OH → RO* + ½ H₂", "what_changes": "the face", "about": "These values are gathered from the members' own records, and the series may have further members that aren't given here. A pair of members is compared in the methods that have both. The methods disagree on it if two put it in opposite orders, each by more than any stated margin, and it's otherwise too close to tell if one is within that margin. Signs are counted likewise. A percentage is null where the mean size is within the margin. Agreement between methods doesn't show that they're right.", "quantities": [{"quantity": "the energy of the equation, per molecule, in eV"}, {"quantity": "the change of work function, in eV", "members": [{"member": "bare Ag(111)", "note": "At 4.63 molecules per nm².", "rev-vdW-DF2": -0.16, "r²SCAN+rVV10": 0.01, "optB88-vdW": -0.12, "BEEF-vdW": 0.08}, {"member": "bare Al(111)", "note": "At 4.15 molecules per nm². This slab is thin: in single points with six more planes, three layers bound 0.05 to 0.14 eV (3 to 4%) more weakly, and their changes of work function were up to 0.1 eV (8%) more negative.", "rev-vdW-DF2": -0.26, "r²SCAN+rVV10": -0.26, "optB88-vdW": -0.22, "BEEF-vdW": -0.16}, {"member": "bare Au(111)", "note": "At 4.58 molecules per nm².", "rev-vdW-DF2": -0.66, "r²SCAN+rVV10": -0.47, "optB88-vdW": -0.58, "BEEF-vdW": -0.41}, {"member": "bare Co(0001)", "note": "At 3.81 molecules per nm². A ring has leant over, and binds the metal through its own carbons, so its values are unlike an upright layer's, which in BEEF-vdW is often the lower.", "rev-vdW-DF2": -1.37, "r²SCAN+rVV10": -1.41, "optB88-vdW": -1.33, "BEEF-vdW": -1.16}, {"member": "bare Cu(100)", "note": "At 4.51 molecules per nm².", "rev-vdW-DF2": -0.33, "r²SCAN+rVV10": -0.3, "optB88-vdW": -0.3, "BEEF-vdW": -0.14}, {"member": "bare Cu(111)", "note": "At 4.55 molecules per nm².", "rev-vdW-DF2": -0.86, "r²SCAN+rVV10": -0.86, "optB88-vdW": -0.82, "BEEF-vdW": -0.7}, {"member": "bare Ir(111)", "note": "At 3.93 molecules per nm². A ring has leant over, and binds the metal through its own carbons, so its values are unlike an upright layer's, which in BEEF-vdW is often the lower.", "rev-vdW-DF2": -1.29, "r²SCAN+rVV10": -1.21, "optB88-vdW": -1.23, "BEEF-vdW": -1.09}, {"member": "bare Mo(110)", "note": "At 4.77 molecules per nm².", "rev-vdW-DF2": -1.54, "r²SCAN+rVV10": -1.6, "optB88-vdW": -1.51, "BEEF-vdW": -1.41}, {"member": "bare Ni(111)", "note": "At 3.85 molecules per nm². A ring has leant over, and binds the metal through its own carbons, so its values are unlike an upright layer's, which in BEEF-vdW is often the lower.", "rev-vdW-DF2": -1.44, "r²SCAN+rVV10": -1.25, "optB88-vdW": -1.4, "BEEF-vdW": -1.24}, {"member": "bare NiAl(110)", "note": "At 4.33 molecules per nm².", "rev-vdW-DF2": -1.35, "r²SCAN+rVV10": -1.45, "optB88-vdW": -1.35, "BEEF-vdW": -1.27}, {"member": "bare Pt(111)", "note": "At 3.75 molecules per nm². A ring has leant over, and binds the metal through its own carbons, so its values are unlike an upright layer's, which in BEEF-vdW is often the lower.", "rev-vdW-DF2": -1.23, "r²SCAN+rVV10": -1.15, "optB88-vdW": -1.2, "BEEF-vdW": -1.04}, {"member": "bare Rh(111)", "note": "At 4.02 molecules per nm². A ring has leant over, and binds the metal through its own carbons, so its values are unlike an upright layer's, which in BEEF-vdW is often the lower.", "rev-vdW-DF2": -0.91, "r²SCAN+rVV10": -0.78, "optB88-vdW": -0.84, "BEEF-vdW": -0.69}, {"member": "bare Ru(0001)", "note": "At 3.97 molecules per nm². A ring has leant over, and binds the metal through its own carbons, so its values are unlike an upright layer's, which in BEEF-vdW is often the lower.", "rev-vdW-DF2": -1.42, "r²SCAN+rVV10": -1.38, "optB88-vdW": -1.37, "BEEF-vdW": -1.2}, {"member": "bare RuAl(110)", "note": "At 3.99 molecules per nm². A ring has leant over, and binds the metal through its own carbons, so its values are unlike an upright layer's, which in BEEF-vdW is often the lower.", "rev-vdW-DF2": -1.28, "r²SCAN+rVV10": -1.32, "optB88-vdW": -1.23, "BEEF-vdW": -1.17}, {"member": "bare Ta(110)", "note": "At 4.35 molecules per nm². A ring has leant over, and binds the metal through its own carbons, so its values are unlike an upright layer's, which in BEEF-vdW is often the lower.", "rev-vdW-DF2": -1.9, "r²SCAN+rVV10": -2.07, "optB88-vdW": -1.85, "BEEF-vdW": -1.8}, {"member": "bare TiN(100)", "note": "At 4.48 molecules per nm².", "rev-vdW-DF2": 0.77, "r²SCAN+rVV10": 1.01, "optB88-vdW": 0.8, "BEEF-vdW": 0.92}, {"member": "bare W(110)", "note": "At 4.72 molecules per nm². A ring has leant over, and binds the metal through its own carbons, so its values are unlike an upright layer's, which in BEEF-vdW is often the lower.", "rev-vdW-DF2": -1.23, "r²SCAN+rVV10": -1.3, "optB88-vdW": -1.17, "BEEF-vdW": -1.08}], "agreement": {"margin": 0.3, "r²SCAN+rVV10 against rev-vdW-DF2": {"on_each_member's_sign": {"agree": 14, "disagree": 0, "too_close_to_tell": 3}, "on_each_pair's_order": {"agree": 92, "disagree": 0, "too_close_to_tell": 44}, "mean_difference": 0.0394, "mean_absolute_difference_as_percent_of_the_mean_size": 9.1, "mean_absolute_difference_in_changes_between_members_as_percent_of_their_mean_size": 19.0}, "optB88-vdW against rev-vdW-DF2": {"on_each_member's_sign": {"agree": 14, "disagree": 0, "too_close_to_tell": 3}, "on_each_pair's_order": {"agree": 95, "disagree": 0, "too_close_to_tell": 41}, "mean_difference": 0.0435, "mean_absolute_difference_as_percent_of_the_mean_size": 4.1, "mean_absolute_difference_in_changes_between_members_as_percent_of_their_mean_size": 2.8}, "BEEF-vdW against rev-vdW-DF2": {"on_each_member's_sign": {"agree": 14, "disagree": 0, "too_close_to_tell": 3}, "on_each_pair's_order": {"agree": 94, "disagree": 0, "too_close_to_tell": 42}, "mean_difference": 0.171, "mean_absolute_difference_as_percent_of_the_mean_size": 16.1, "mean_absolute_difference_in_changes_between_members_as_percent_of_their_mean_size": 8.7}}}]}